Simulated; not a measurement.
{"formula": "LaNiRhSi2", "space_group": "P4/nmm", "property": "orbital make-up of the electronic states", "method": {"name": "r²SCAN, with Löwdin's projections of the states", "program": "our DFT code", "known_error": "In our tests on 61 crystals, our DFT code and VASP agreed within 0.05 eV on a centre and 1 point on a share nine times in ten, but another choice of orbitals often changes a share by 10 to 60% of itself, and typically moves a centre by 0.1 eV, or by 0.3 for an early metal's d and 0.7 for a metal's p."}, "notes": ["Our DFT code projects the states on free atoms' orbitals, made orthogonal by Löwdin's method, and our own script averages over energy, so counts and shares are approximate.", "A shell's centre is the mean energy of the middle 80% of its filled states, over all its element's atoms, and its marks are the means around their 10% and 90% points. Its count includes its share of the bonds, so a formally empty shell has one too.", "Energies are from the Fermi level, and states are counted down to −12 eV, or −17 for La 5d and Si 3p. A shell may have gaps between its marks, so its centre is a mean and needn't be a level. Weight in a distant band can pull a mark far out, and the centre too.", "Densities of states are of both spins, and are converged to about 5%, except beside narrow peaks and in dips. Those at the Fermi level are averaged over about 0.1 eV, so beside a steep edge they take in its tail.", "The rest of the states lies in shells that aren't named, such as most elements' outer s, or in no orbital, as between the atoms. Most metals' empty p shells aren't projected on, so their neighbours' counts and shares take in part of that weight.", "The d shell of La is wide enough to take in part of the neighbours' states, so its weight in the filled states and at the Fermi level can be too high.", "The f shell of La is empty in the free atom, so its count is mixed in from other states, and its weight in the filled states and at the Fermi level depends much on the projection."], "values": {"filled_shells": {"La 5d": {"electrons_per_atom": 2.3, "centre_eV": -2.98, "lower_mark_eV": -8.1, "upper_mark_eV": -0.4}, "La 4f": {"electrons_per_atom": 0.2, "centre_eV": -2.1, "lower_mark_eV": -5.4, "upper_mark_eV": -0.4}, "Ni 3d": {"electrons_per_atom": 8.8, "centre_eV": -2.27, "lower_mark_eV": -3.6, "upper_mark_eV": -1.1}, "Rh 4d": {"electrons_per_atom": 8.3, "centre_eV": -3.18, "lower_mark_eV": -5.3, "upper_mark_eV": -1.6}, "Si 3p": {"electrons_per_atom": 2.8, "centre_eV": -3.45, "lower_mark_eV": -7.3, "upper_mark_eV": -0.8}}, "states_at_the_fermi_level_per_eV_per_atom": 0.35, "mean_states_per_eV_per_atom_in_ranges_from_the_fermi_level": {"−1.5 to 0 eV": 0.61, "−0.3 to 0 eV": 0.35, "0 to 0.3 eV": 0.43, "0 to 1.5 eV": 0.43}, "shares_at_the_fermi_level_percent": {"La 5d": 31, "Si 3p": 28, "Ni 3d": 15, "Rh 4d": 14, "La 4f": 3, "the rest": 9}, "states_at_the_fermi_level_per_eV_per_atom_of_its_element": {"La 5d": 0.55, "La 4f": 0.051, "Ni 3d": 0.27, "Rh 4d": 0.25, "Si 3p": 0.25}}, "structure": {"origin_choice": 2, "cell": {"a": 4.111, "c": 9.875}, "sites": [["La", "2c", 0.25, 0.25, 0.2624], ["Ni", "2c", 0.25, 0.25, 0.6193], ["Rh", "2a", 0.75, 0.25, 0], ["Si", "2b", 0.75, 0.25, 0.5], ["Si", "2c", 0.25, 0.25, 0.8708]], "relaxed_in": "r²SCAN", "starting_structure": "a guess, made by putting other elements into another crystal's structure, and relaxing or resizing it with learned potentials"}, "ground_state": {"method": "r²SCAN", "program": "our DFT code", "energy_above_hull_meV_per_atom": 0, "magnetic_order": "none"}, "notes_on_the_results": {"notes": ["Within 1.5 eV of the Fermi level the density of states, per eV and atom and averaged over about 0.1 eV, is highest (0.84) at −1.45 eV. Within 1.5 eV of the Fermi level it is lowest (0.34) at −0.15 eV."]}, "run_times": {"this_property": ["Our DFT code, r²SCAN single point with density of states (10 atoms, 324 k-points, 1,792-point k-mesh for the density of states): 16 s on 16 vCPUs (AMD EPYC)."]}}